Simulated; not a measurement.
{"property": "segregation of a dopant, solute or vacancy to a planar fault", "host": "SiC", "host_structure": "4H", "fault": "single Shockley stacking fault (3,1) on (0 0 0 1)", "guest": "Sb on a site of Si, at a charge of +1", "series": ["Guests on sites of Si at the single Shockley stacking fault (3,1) on (0 0 0 1) in 4H-SiC"], "definition": "A segregation energy is that of the cell with the guest at a site, less that with it at the reference, 14.2 Å from the fault's middle. A negative one means that the fault binds the guest. The fault's numbers are Zhdanov's, counted towards the Si face. The cell has a uniform background of opposite charge, and no free carriers. The record is for this charge alone, which needn't be the stable one. The fault is polar: in r²SCAN an electron's potential energy steps by −0.009 eV across it, as the height rises towards the cation face. So a positive guest lies 0.009 eV higher anywhere above the fault, until free carriers screen the step. Its energies are shifted to count from the crystal on the other side, with the repeated cell's own field taken out. Every method takes r²SCAN's step, so they agree more than they otherwise would. The perfect crystal has two unlike sites, and the reference is the lower, which is hexagonal. Far from the fault the cubic one lies 0.026 eV higher in r²SCAN, and that much of such a site's energy isn't the fault's doing.", "method": "r²SCAN in VASP 6.6.1, with plane waves and PAW, in a fixed periodic cell of 288 sites, in which the faults lie 30 Å apart and the guest 10.7 Å from its images. The learned potential PET-MAD, which knows no charge, relaxed 24 starts, with the guest or its neighbours pushed off each site. r²SCAN relaxed every atom, from each ideal site, shaken and without symmetry. It took the PAW files C, Si and Sb_GW, and our own optimiser moved the atoms. Any Bader charges are critic2's, on VASP's grid, and any moments are within the PAW spheres. The plane waves had a cutoff of 500 eV, with Gaussian smearing of 0.01 eV, and energies are taken to zero width. The k-mesh was 2×2×1, shifted off Γ. Each final structure was run with and without spin, unless it had closed shells and a gap of over 0.4 eV, and the lower state kept. HSE06 and PBEsol repeated the main sites as single points on r²SCAN's structures, at 500 and 500 eV. The structures were scaled by 1.001 for PBEsol, which brings the pure host to that functional's own volume. HSE06 began from r²SCAN's spin, at the one k-point (¼, ¼, ¼) and with a coarser grid for the orbitals, and its energies add r²SCAN's change from those to its own mesh and grid. There is no spin–orbit coupling, and no vibration or temperature. Neighbours are listed out to 2.30 Å, or to 1.22 times the nearest one's distance if that is more. The clean fault's and the perfect crystal's values are from smaller cells, with their own meshes and cutoffs. VASP's warning BRMIX is harmless where it comes from starting a charged cell with neutral atoms' densities.", "known_errors": "No segregation energy has been checked against a measurement. Wider or longer cells moved ten guests' energies by 0.003 eV (3%) on average, and at most by 0.019. A search with about three times the starts, and harder shakes, changed one of 32 cases drawn at random by over 0.01 eV: an interstitial H, by 0.08. None of those guests had a lone pair. Any checks and tests that are quoted were made in another program, our DFT code, on like cells. On 33 cases in semiconductors, the two programs' segregation energies differed on average by 0.005 eV (2%) in r²SCAN and 0.004 (2%) in HSE06, and at most by 0.04 of 1.5 eV.", "segregation_energy_on_the_site_nearest_the_fault's_middle_eV": {"r2SCAN": 0.059, "HSE06": 0.057, "PBEsol": 0.054}, "agreement": "The methods agree on the sign. They span 0.005, or 9% of their mean size.", "lowest_site_near_the_fault": {"height_ang": -3.47, "segregation_energy_eV": {"r2SCAN": 0.024, "HSE06": 0.024, "PBEsol": 0.025}}, "sites": [{"height_ang": -0.95, "segregation_energy_eV": {"r2SCAN": 0.059, "HSE06": 0.057, "PBEsol": 0.054}, "r2SCAN": {"without_the_guest": {"stacking": "cubic", "neighbours_ang": "3 C at 1.883, 1 C at 1.888"}, "neighbours_ang": "3 C at 2.059, 1 C at 2.064", "move_off_the_site_ang": 0.0, "bader_charge_e": 1.7, "gap_on_a_mesh_that_misses_the_band_edges_eV": 2.27}}, {"height_ang": 1.57, "segregation_energy_eV": {"r2SCAN": 0.076, "HSE06": 0.079, "PBEsol": 0.073}, "r2SCAN": {"without_the_guest": {"stacking": "hexagonal", "neighbours_ang": "3 C at 1.884, 1 C at 1.893"}, "neighbours_ang": "3 C at 2.061, 1 C at 2.066", "move_off_the_site_ang": 0.0, "bader_charge_e": 1.7, "gap_on_a_mesh_that_misses_the_band_edges_eV": 2.33}}, {"height_ang": -3.47, "segregation_energy_eV": {"r2SCAN": 0.024, "HSE06": 0.024, "PBEsol": 0.025}, "r2SCAN": {"without_the_guest": {"stacking": "cubic", "neighbours_ang": "3 C at 1.882, 1 C at 1.888"}, "neighbours_ang": "3 C at 2.057, 1 C at 2.063", "move_off_the_site_ang": 0.01, "bader_charge_e": 1.7, "gap_on_a_mesh_that_misses_the_band_edges_eV": 2.34}}, {"height_ang": 4.09, "segregation_energy_eV": {"r2SCAN": 0.038}, "r2SCAN": {"without_the_guest": {"stacking": "hexagonal", "neighbours_ang": "3 C at 1.884, 1 C at 1.893"}, "neighbours_ang": "3 C at 2.059, 1 C at 2.066", "move_off_the_site_ang": 0.01, "bader_charge_e": 1.7, "gap_on_a_mesh_that_misses_the_band_edges_eV": 2.44}}, {"height_ang": -13.54, "segregation_energy_eV": {"r2SCAN": 0.026}, "r2SCAN": {"without_the_guest": {"stacking": "cubic", "neighbours_ang": "3 C at 1.882, 1 C at 1.888"}, "neighbours_ang": "3 C at 2.057, 1 C at 2.061", "move_off_the_site_ang": 0.0, "bader_charge_e": 1.7, "gap_on_a_mesh_that_misses_the_band_edges_eV": 2.65}}, {"height_ang": 14.16, "role": "the reference", "stands_at_eV": 0.009, "r2SCAN": {"without_the_guest": {"stacking": "hexagonal", "neighbours_ang": "3 C at 1.885, 1 C at 1.894"}, "neighbours_ang": "3 C at 2.061, 1 C at 2.069", "move_off_the_site_ang": 0.0, "bader_charge_e": 1.7, "gap_on_a_mesh_that_misses_the_band_edges_eV": 2.68}}], "clean_fault_r2SCAN": {"energy_mJ_per_m2": 15.1, "expansion_along_the_normal_ang": 0.001, "volume_for_each_site_ang3": 10.32}, "perfect_crystal_r2SCAN": {"space_group": "P6_3mc (186)", "unstrained_cell_to_which_the_indices_refer": {"a_ang": 3.076, "b_ang": 3.076, "c_ang": 10.071, "alpha": 90.0, "beta": 90.0, "gamma": 120.0}, "bulk_modulus_at_fixed_shape_and_sites_GPa": 228, "unstrained_gap_on_its_own_denser_mesh_eV": 2.61}, "structures_r2SCAN": {"about": "The atoms are those nearest the guest, in Å from it, with z along the fault's normal.", "cell_ang": [[9.228, -5.328, 0.0], [0.0, 10.655, 0.0], [-1.538, -0.888, 30.214]], "at_a_height_of_-0.95_ang": ["Sb 0.000 0.000 0.000", "C -1.681 -0.971 -0.688", "C 1.681 -0.970 -0.688", "C 0.000 1.941 -0.688", "C 0.000 0.000 2.064", "Si 3.133 0.001 0.004", "Si -1.565 -2.714 0.004", "Si 1.566 -2.714 0.004", "Si -3.133 0.001 0.004", "Si -1.567 2.713 0.004", "Si 1.568 2.713 0.004", "Si -1.567 -0.905 -2.574", "Si 0.000 1.808 -2.575", "Si 1.566 -0.905 -2.575", "Si -1.570 0.907 2.575", "Si 0.001 -1.813 2.576", "Si 1.570 0.907 2.575"], "at_the_reference": ["Sb 0.000 0.000 0.000", "C 1.680 0.970 -0.697", "C 0.000 -1.940 -0.697", "C -1.680 0.970 -0.697", "C 0.000 0.000 2.069", "Si -1.564 -2.714 0.000", "Si -1.568 2.711 0.000", "Si 1.569 2.712 0.000", "Si 3.133 0.003 0.000", "Si 1.564 -2.714 0.001", "Si -3.133 0.003 0.000", "Si 1.572 0.907 2.574", "Si 0.000 -1.814 2.574", "Si -1.571 0.907 2.574", "Si 1.564 0.903 -2.583", "Si -0.001 -1.808 -2.583", "Si -1.566 0.903 -2.583"]}, "run_times": ["r²SCAN relaxation of the perfect crystal, in VASP (8 atoms): 614 s on 16 vCPUs (AMD EPYC).", "r²SCAN relaxation of a fault, with single points of it and of the perfect crystal, in VASP, 2 runs (24 to 40 atoms): 473 to 1,213 s each on 32 vCPUs (AMD EPYC).", "a search of a guest's sites and forms on the learned potential PET-MAD (288 atoms): 185 s on 16 vCPUs (AMD EPYC).", "r²SCAN runs of the wide cell without a guest, in VASP, 2 runs (288 atoms): 822 to 6,084 s each on 32 vCPUs (AMD EPYC, Intel Xeon).", "r²SCAN relaxation and single point of a guest at one site, in VASP, 6 runs (288 atoms): 3,403 to 5,921 s each on 32 vCPUs (AMD EPYC, Intel Xeon).", "HSE06 single points on r²SCAN's structures, in VASP, 4 runs (288 atoms): 3,282 to 3,596 s each on 32 vCPUs (AMD EPYC).", "PBEsol search for the perfect crystal's volume, in VASP (8 atoms): 41 s on 16 vCPUs (AMD EPYC).", "PBEsol single points on r²SCAN's structures, in VASP, 4 runs (288 atoms): 359 to 648 s each on 32 vCPUs (AMD EPYC, Intel Xeon)."]}